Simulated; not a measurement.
{"material": "Pnma GeS(100) on P6₃/mmc SrCuAs(0001)", "family": "junctions of semiconductors and insulators", "design": {"substrate": "SrCuAs", "film": "GeS", "fit": 1}, "method": "One abrupt interface between two stoichiometric slabs in vacuum, at 0 K, with the film strained to the substrate. Indices are on the axes of each space group's standard setting. Each crystal was relaxed beforehand in r²SCAN+rVV10 in VASP. The learned potential PET-MAD ranked its faces and endings, and with D3 chose the arrangement, and but for magnetic metals and some other magnets set the film's thinning and inner displacements and each slab's far face, which DFT holds as they are. r²SCAN+rVV10 in our DFT code (PAW, 480 eV, dipole correction) relaxed up to 6 Å on each side of the interface, and the same atoms of each slab alone, for up to three pairs of endings. The values are those of the pair with the highest work of separation less the cost of its two cuts, which is the potential's less what the bare slabs gain in DFT. Band edges are those of the unstrained bulk crystals in HSE06, plus any spin–orbit shift from r²SCAN in VASP, lined up by the atoms' potentials in each slab's middle, and followed to the interface along any field there.", "check_against_measurements": {"summary": "The valence offsets were compared with published measurements on 103 pairs, whatever face was measured, and the conduction offsets on 40, many of them derived from measured gaps. They were 0.91 and 0.93 eV off (root mean square). Half of the valence offsets were within 0.38 eV, but 19 missed by over 1 eV, and the worst by 3.9 eV. Sorted afterwards, those with a face that is said to be made neutral by a partly filled plane, or with a warning of a field, did no better than predicting no change, and those with a gap of over 6 eV were about 1.2 eV off. The work and the dipole are unchecked. About a fifth of the library was added after this comparison: most of its magnets, ordered alloys and semimetals, every crystal of over 24 atoms, and those with Pr, Nd or a noble gas.", "properties": {"valence offset": {"bar": "missed, with a mean error in a change of 0.92 eV, against a bar of 0.35 and 1.76 for predicting no change", "least_change_taken_as_resolved": "0.95 eV"}, "conduction offset": {"bar": "missed, with a mean error in a change of 0.70 eV, against a bar of 0.35 and 1.42 for predicting no change", "least_change_taken_as_resolved": "0.95 eV"}}}, "warnings": ["Nothing tests how far the two crystals would react in time, or whether this interface could be grown. Other faces, endings or oxygen contents can give very different values."], "caution": "Some of these results are doubtful; see the notes after them.", "substrate": {"formula": "SrCuAs", "space_group": "P6_3/mmc", "lattice_lengths_A": [4.242, 4.242, 8.512], "face": "(0001)", "cells_in_the_ending": 2, "outer_planes_before_relaxing": "Sr, Cu₂As₂ at 2.1 Å", "on_the_relaxed_bare_face": "each element's outermost atom lies at a depth of 0.0 Å for Sr, 1.6 Å for As and 1.6 Å for Cu", "hse06_gap_eV": 0.52, "r2scan_rvv10_gap_without_spin_orbit_coupling_eV": 0.11, "spin_orbit_coupling_included": true, "bare_ionisation_energy_eV": 1.88, "bare_electron_affinity_eV": 1.36}, "film": {"formula": "GeS", "space_group": "Pnma", "lattice_lengths_A": [10.519, 3.602, 4.409], "face": "(100)", "cells_in_the_ending": 1, "outer_planes_before_relaxing": "GeS, GeS at 2.5 Å", "on_the_relaxed_bare_face": "each element's outermost atom lies at a depth of 0.0 Å for Ge and 0.3 Å for S", "note": "The lattice lengths are the unstrained crystal's, and the bare levels the strained film's.", "hse06_gap_eV": 1.69, "r2scan_rvv10_gap_without_spin_orbit_coupling_eV": 1.3, "spin_orbit_coupling_included": true, "bare_ionisation_energy_eV": 5.1, "bare_electron_affinity_eV": 3.41}, "fit": "2 cells of GeS(100) on 2 of SrCuAs(0001), with [001] along [2-1-10], in 31.2 Å² and 76 atoms; the film is strained by +2.0% and −3.8% in the plane and +0.4% along its normal", "values": {"valence_offset_eV": -1.59, "conduction_offset_eV": -0.42, "work_of_separation_J_per_m2": 0.81, "shortest_distance_across_A": 3.17, "interface_dipole_eV": 1.63, "alignment": "staggered (type II), with the lower conduction edge in GeS and the higher valence edge in SrCuAs"}, "standard_errors": {"valence_offset_eV": 0.2, "conduction_offset_eV": 0.2, "interface_dipole_eV": 0.2}, "definitions": {"valence_offset_eV": "The film's valence edge less the substrate's.", "conduction_offset_eV": "The film's conduction edge less the substrate's.", "work_of_separation_J_per_m2": "The energy to part the interface into two relaxed slabs, with the film still strained.", "shortest_distance_across_A": "The shortest distance between an atom of the substrate and one of the film.", "interface_dipole_eV": "How far joining raises the film's levels against the substrate's, from where a common vacuum level puts them.", "standard_errors": "Rough allowances for tied endings, a field in a slab, charge in r²SCAN's bands or a semimetal's gap on the k-mesh. They aren't statistical, and leave out the method's own error."}, "search": ["the learned potential PET-MAD, with D3's dispersion, relaxed 32 placings, and has a work of separation of 0.94 J/m² for this one", "SrCuAs(0001) is made neutral by a partly filled outer plane, and ends, before relaxing and in 2 cells of its face, in Sr, Cu₂As₂ at 2.1 Å", "GeS ends, before relaxing and in one cell of its face, in GeS, GeS at 2.5 Å"], "other_endings": [], "bonding": "shortest distance across 3.17 Å (S–Sr, the film's atom first); contacts within 1.17 times their covalent radii and 0.7 Å of both atoms' shortest: S–Sr 6.4 per nm² at 3.17–3.21 Å, Ge–Sr 6.4 per nm² at 3.20–3.31 Å", "structure": {"cell_A": [[-2.121, 3.674, 0.0], [-6.363, -3.674, 0.0], [0.0, 0.0, 64.8]], "symbols": "Sr Cu As Cu As Sr Sr Cu As Cu As Sr Sr Cu As Cu As Sr Sr Cu As Cu As Sr Sr Cu As Cu As Sr Sr Cu As Cu As Sr Ge S S Ge Ge S S Ge Ge S S Ge Ge S S Ge Ge S S Ge Ge S S Ge Ge S S Ge Ge S S Ge Ge S S Ge Ge S S Ge", "substrate_atoms": 36, "positions_from_the_learned_potential_A": [[-6.3, -3.64, 6.82], [-4.3, 2.42, 8.51], [-2.15, 1.21, 8.5], [-6.31, -1.19, 8.65], [-4.24, -2.44, 8.64], [-0.01, -0.01, 10.72], [-4.23, 0.01, 10.68], [-2.12, 1.22, 12.81], [-4.24, 2.45, 12.81], [-4.24, -2.45, 12.81], [-6.36, -1.22, 12.81], [0.0, 0.0, 14.94], [-4.24, -0.0, 14.94], [-4.24, 2.45, 17.07], [-2.12, 1.22, 17.07], [-6.36, -1.22, 17.07], [-4.24, -2.45, 17.07], [0.0, 0.0, 19.2], [-4.24, -0.0, 19.2], [-2.12, 1.22, 21.32], [-4.24, 2.45, 21.32], [-4.24, -2.45, 21.32], [-6.36, -1.22, 21.32], [0.0, 0.0, 23.45], [-4.24, -0.0, 23.45], [-4.24, 2.45, 25.58], [-2.12, 1.22, 25.58], [-6.36, -1.22, 25.58], [-4.24, -2.45, 25.58], [-2.13, 3.66, 27.76], [-4.23, 0.0, 27.73], [-2.07, 1.25, 29.89], [-4.23, 2.45, 29.86], [-6.41, 1.19, 29.77], [-6.36, -1.23, 29.76], [-4.29, -0.03, 31.73], [-5.84, -0.93, 57.98], [-5.05, 1.37, 57.69], [-5.58, -1.38, 55.63], [-3.2, -1.84, 55.35], [-6.45, 0.12, 52.6], [-4.06, -0.33, 52.31], [-6.71, 0.59, 50.22], [-3.79, -0.79, 49.94], [-5.89, -0.79, 47.31], [-5.09, 1.49, 47.02], [-5.62, -1.26, 44.94], [-3.24, -1.71, 44.65], [-6.45, 0.12, 42.03], [-4.06, -0.33, 41.75], [-6.71, 0.59, 39.65], [-3.79, -0.79, 39.37], [-5.87, -0.97, 36.7], [-5.03, 1.34, 36.43], [-5.52, -1.46, 34.26], [-5.28, 1.77, 34.18], [-2.66, 0.91, 57.98], [-1.87, 3.21, 57.69], [-2.4, 0.46, 55.63], [-0.02, 0.0, 55.35], [-3.26, 1.96, 52.6], [-0.88, 1.51, 52.31], [-3.53, 2.43, 50.22], [-0.61, 1.04, 49.94], [-2.71, 1.04, 47.31], [-8.27, -0.34, 47.02], [-2.44, 0.57, 44.94], [-6.42, -3.55, 44.65], [-3.26, 1.96, 42.03], [-0.88, 1.51, 41.75], [-3.53, 2.43, 39.65], [-0.61, 1.04, 39.37], [-2.62, 0.91, 36.69], [-1.85, 3.18, 36.29], [-2.36, 0.37, 34.24], [-2.08, 3.57, 33.88]], "relaxed_positions_A": [[-6.3, -3.64, 6.82], [-4.3, 2.42, 8.51], [-2.15, 1.21, 8.5], [-6.31, -1.19, 8.65], [-4.24, -2.44, 8.64], [-0.01, -0.01, 10.72], [-4.23, 0.01, 10.68], [-2.12, 1.22, 12.81], [-4.24, 2.45, 12.81], [-4.24, -2.45, 12.81], [-6.36, -1.22, 12.81], [0.0, 0.0, 14.94], [-4.24, 0.0, 14.94], [-4.24, 2.45, 17.07], [-2.12, 1.22, 17.07], [-6.36, -1.22, 17.07], [-4.24, -2.45, 17.07], [0.0, 0.0, 19.2], [-4.24, 0.0, 19.2], [-2.12, 1.22, 21.32], [-4.24, 2.45, 21.32], [-4.24, -2.45, 21.32], [-6.36, -1.22, 21.32], [0.0, 0.0, 23.45], [-4.24, 0.0, 23.45], [-4.24, 2.45, 25.58], [-2.12, 1.22, 25.58], [-6.36, -1.22, 25.58], [-4.24, -2.45, 25.58], [-2.13, 3.67, 27.74], [-4.23, 0.01, 27.71], [-2.07, 1.26, 29.95], [-4.22, 2.46, 29.89], [-6.4, 1.2, 29.81], [-6.37, -1.23, 29.79], [-4.3, -0.02, 31.72], [-5.8, -1.04, 57.96], [-5.0, 1.26, 57.67], [-5.54, -1.48, 55.61], [-3.15, -1.94, 55.32], [-6.4, 0.01, 52.57], [-4.01, -0.44, 52.29], [-6.66, 0.48, 50.2], [-3.74, -0.9, 49.92], [-5.84, -0.9, 47.29], [-5.04, 1.38, 47.0], [-5.57, -1.37, 44.91], [-3.19, -1.82, 44.63], [-6.4, 0.01, 42.01], [-4.01, -0.44, 41.73], [-6.66, 0.48, 39.63], [-3.74, -0.9, 39.35], [-5.88, -0.97, 36.72], [-5.04, 1.34, 36.46], [-5.53, -1.45, 34.28], [-5.28, 1.76, 34.19], [-2.61, 0.8, 57.96], [-1.82, 3.1, 57.67], [-2.35, 0.35, 55.61], [0.03, -0.11, 55.32], [-3.22, 1.85, 52.57], [-0.83, 1.4, 52.29], [-3.48, 2.32, 50.2], [-0.56, 0.93, 49.92], [-2.66, 0.94, 47.29], [-8.22, -0.45, 47.0], [-2.39, 0.47, 44.91], [-6.37, -3.66, 44.63], [-3.22, 1.85, 42.01], [-0.83, 1.4, 41.73], [-3.48, 2.32, 39.63], [-0.56, 0.93, 39.35], [-2.61, 0.91, 36.7], [-1.86, 3.18, 36.28], [-2.38, 0.38, 34.26], [-2.09, 3.59, 33.86]], "largest_force_eV_per_A": 0.013}, "notes_on_the_results": {"warnings": ["Alone, the slab of SrCuAs has states deep in its gap, as a face that isn't fully reconstructed does. Its bare levels, the dipole and the work may therefore be far from a real surface's, and so may the line-up where the crystals hardly bond.", "The slab of GeS carries a field, by which its levels are put 0.17 eV lower at the interface than in its middle. The values are less sure for that.", "In r²SCAN's narrower gaps the two crystals' bands overlap, so charge that passes between them may make the offsets too small."]}, "run_times": ["structure search with the learned potential PET-MAD and D3 (76 atoms): 120 s on 16 vCPUs (Intel Xeon).", "r²SCAN+rVV10 potentials and edges of a bulk crystal in our DFT code, 2 runs (6 to 8 atoms): 6 to 8 s each on 16 vCPUs (AMD EPYC, Intel Xeon).", "HSE06 band edges of a bulk crystal in our DFT code, 2 runs (6 to 8 atoms): 6 to 10 s each on 16 vCPUs (AMD EPYC).", "r²SCAN+rVV10 relaxation of a slab in our DFT code, 2 runs (40 to 76 atoms): 45 to 236 s each on 16 vCPUs (Intel Xeon).", "r²SCAN+rVV10 single point of a slab in our DFT code, 2 runs (36 to 76 atoms): 341 to 1,456 s each on 16 vCPUs (Intel Xeon).", "r²SCAN+rVV10 relaxation of a slab in our DFT code (36 atoms): 169 s on 16 vCPUs (Intel Xeon).", "r²SCAN+rVV10 single point of a slab in our DFT code (40 atoms): 56 s on 16 vCPUs (Intel Xeon)."]}